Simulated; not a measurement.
{"formula": "FrCaI3", "space_group": "P6_3/mmc", "property": "effective masses", "method": {"name": "r²SCAN+rVV10 without spin–orbit coupling or phonons, as the bare bands' conductivity masses, averaged over each edge's carriers at 300 K", "program": "The DFT code and BoltzTraP2 26.3.1", "known_error": "In our tests against HSE06 with spin–orbit coupling, r²SCAN's mean masses were 8% off for the electrons of 12 semiconductors and 13% off for the holes of nine, which were mostly too light."}, "notes": ["A carrier's mass is the harmonic mean over directions.", "The distance to the next band is the least at one k-point, among the states within 0.1 eV of the edge.", "Spin–orbit coupling on its heavy atoms can change the masses markedly.", "The remaining notes are on the crystal's structure and ground state.", "Nearly all the compounds of Fr from which the hull is built are copies of like elements' compounds, so a missing competing phase is likelier than usual.", "The gap of a halide in r²SCAN+rVV10 is typically 25 to 35% too narrow, by our tests.", "With spin–orbit coupling a gap in r²SCAN+rVV10 is usually too narrow, so it needn't be nearer the real one than the gap without."], "caution": "The crystal's structure or ground state is in some doubt; see the notes after the results.", "structure": {"cell": {"a": 8.396, "c": 7.419}, "sites": [["Fr", "2c", "1/3", "2/3", 0.25], ["Ca", "2a", 0, 0, 0], ["I", "6h", 0.8292, 0.6584, 0.25]], "relaxed_in": "r²SCAN+rVV10", "starting_structure": "a guess, made by putting other elements into another crystal's structure, with its cell estimated from like compounds, by learned potentials and a fit to DFT's volumes"}, "values": {"electron_mass_mₑ": 0.75, "electron_masses_by_direction_mₑ": {"in the ab plane": 1.1, "along c": 0.46}, "electron_density_of_states_mass_mₑ": 0.77, "effective_density_of_conduction_states_at_300_K_per_cm3": 1.7e+19, "conduction_bottom_at": "Γ", "distance_to_the_next_conduction_band_eV": 0.61, "hole_mass_mₑ": 1.2, "hole_masses_by_direction_mₑ": {"in the ab plane": 0.98, "along c": 2.4}, "hole_density_of_states_mass_mₑ": 1.3, "effective_density_of_valence_states_at_300_K_per_cm3": 3.7e+19, "valence_top_at": "Γ", "distance_to_the_next_valence_band_eV": 0.01}, "ground_state": {"method": "r²SCAN+rVV10", "program": "dft", "energy_above_hull_meV_per_atom": 9, "magnetic_order": "none"}, "notes_on_the_results": {"notes": ["The remaining notes are on the crystal's structure and ground state.", "The crystal lies 9 meV per atom above another structure of this formula, one built by analogy with a form of CsCaI₃, in space group Pnma."]}, "run_times": {"this_property": ["r²SCAN+rVV10 single point with band energies (10 atoms, 3×3×3 k-mesh, bands at 20 k-points): 50 s on 4 vCPUs (Intel Xeon).", "r²SCAN+rVV10 single point with band energies, 4 runs (10 atoms, 3×3×3 k-mesh): from 32 s (bands at 105 k-points) to 80 s (bands at 320 k-points) on 16 vCPUs (Intel Xeon), summing to 3.9 min.", "BoltzTraP2, band interpolation and Boltzmann transport (10 atoms, 7 bands, 199 irreducible k-points): 4 s on 4 vCPUs (AMD EPYC).", "Together these used 67 vCPU-minutes."]}}